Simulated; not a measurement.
{"series": "Adsorption of the hydrides of C, N, O and F on W(110), with half a layer of O in threefold hollows (2×1)", "what_changes": "the element", "about": "These values are gathered from the members' own records, and the series may have further members that aren't given here. A pair of members is compared in the methods that have both. The methods disagree on it if two put it in opposite orders, each by more than any stated margin, and it's otherwise too close to tell if one is within that margin. Signs are counted likewise. A percentage is null where the mean size is within the margin. Agreement between methods doesn't show that they're right.", "quantities": [{"quantity": "adsorption energy, in eV", "methods_and_checks": ["Plane-wave PAW DFT, with one adsorbate in a periodic slab's cell. A learned potential proposed the poses, r²SCAN+rVV10 relaxed the best, and the other functionals took its lowest structure, which they relaxed again on metals and left as it was elsewhere, so another form may be lower in them. Each value is for the lowest structure found in which the adsorbate stays whole, counted from the clean slab and the free adsorbate, and is negative for binding. A member that reacted in every start, or in effect in its lowest structure, is missing. Reactions weren't searched for and no barrier was calculated, so a member with no remark on a lower product may be only metastable too. Members can also differ in their cell, as each one's coverage shows, and unlike surfaces in their slab's thickness and in how fully they're ended."], "members": [{"member": "CH4", "note": "0.9 per nm²; no bond to the surface; its class is unchecked against measurements", "r²SCAN+rVV10": -0.2, "rev-vdW-DF2": -0.15, "vdW-DF2": -0.16}, {"member": "NH3", "note": "0.9 per nm²; N bonded to the surface's W at 2.29 Å; its class is unchecked against measurements", "r²SCAN+rVV10": -1.2, "rev-vdW-DF2": -1.1, "vdW-DF2": -0.87, "RPBE": -0.57}, {"member": "H2O", "note": "0.9 per nm²; O bonded to the surface's W at 2.29 Å; its class is unchecked against measurements", "r²SCAN+rVV10": -0.74, "rev-vdW-DF2": -0.63, "vdW-DF2": -0.49, "RPBE": -0.18}, {"member": "HF", "note": "0.9 per nm²; F bonded to the surface's W at 2.41 Å, hydrogen-bonded; its class is unchecked against measurements", "r²SCAN+rVV10": -0.43, "rev-vdW-DF2": -0.32, "vdW-DF2": -0.31, "RPBE": -0.14}], "agreement": {"margin": 0.05, "all methods": {"on_each_member's_sign": {"agree": 4, "disagree": 0}, "on_each_pair's_order": {"agree": 5, "disagree": 0, "too_close_to_tell": 1}}, "rev-vdW-DF2 against r²SCAN+rVV10": {"on_each_member's_sign": {"agree": 4, "disagree": 0}, "on_each_pair's_order": {"agree": 6, "disagree": 0}, "mean_difference": 0.0925, "mean_absolute_difference_as_percent_of_the_mean_size": 14.4, "mean_absolute_difference_in_changes_between_members_as_percent_of_their_mean_size": 5.7}, "vdW-DF2 against r²SCAN+rVV10": {"on_each_member's_sign": {"agree": 4, "disagree": 0}, "on_each_pair's_order": {"agree": 6, "disagree": 0}, "mean_difference": 0.185, "mean_absolute_difference_as_percent_of_the_mean_size": 28.8, "mean_absolute_difference_in_changes_between_members_as_percent_of_their_mean_size": 30.2}, "RPBE against r²SCAN+rVV10": {"on_each_member's_sign": {"agree": 3, "disagree": 0}, "on_each_pair's_order": {"agree": 2, "disagree": 0, "too_close_to_tell": 1}, "mean_difference": 0.493, "mean_absolute_difference_as_percent_of_the_mean_size": 62.4, "mean_absolute_difference_in_changes_between_members_as_percent_of_their_mean_size": 44.2}}}]}